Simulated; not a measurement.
{"series": "Adsorption of the hydrogen halides on a free sheet of graphene, beyond DFT", "what_changes": "the halogen", "about": "These values are gathered from the members' own records, and the series may have further members that aren't given here. A pair of members is compared in the methods that have both. The methods disagree on it if two put it in opposite orders, each by more than any stated margin, and it's otherwise too close to tell if one is within that margin. Signs are counted likewise. A percentage is null where the mean size is within the margin. Agreement between methods doesn't show that they're right.", "quantities": [{"quantity": "adsorption energy, in eV", "methods_and_checks": ["Plane-wave PAW DFT, with one adsorbate in a periodic slab's cell. A learned potential proposed the poses, r²SCAN+rVV10 relaxed the best, and the other functionals took its lowest structure, which they relaxed again on metals and left as it was elsewhere, so another form may be lower in them. Each value is for the lowest structure found in which the adsorbate stays whole, counted from the clean slab and the free adsorbate, and is negative for binding. A member that reacted in every start, or in effect in its lowest structure, is missing. Reactions weren't searched for and no barrier was calculated, so a member with no remark on a lower product may be only metastable too. Members can also differ in their cell, as each one's coverage shows, and unlike surfaces in their slab's thickness and in how fully they're ended. The methods beyond DFT are single points on r²SCAN+rVV10's structures. The RPA takes the whole slab and PBEsol's orbitals, and rSE adds renormalised single excitations. A CCSD(T)-corrected value is RPA+rSE's on the slab, or failing that r²SCAN+rVV10's, plus CCSD(T)'s difference from it on a capped cluster."], "members": [{"member": "HF", "note": "0.8 per nm²; no bond to the surface; in r²SCAN+rVV10 its class is unchecked against measurements; in RPA its class is unchecked against measurements", "RPA": -0.07, "r²SCAN+rVV10": -0.15, "rev-vdW-DF2": -0.13, "RPBE-D3": -0.16}, {"member": "HCl", "note": "0.8 per nm²; no bond to the surface; in r²SCAN+rVV10 its class is unchecked against measurements; in RPA its class is unchecked against measurements", "RPA": -0.12, "r²SCAN+rVV10": -0.16, "rev-vdW-DF2": -0.15, "RPBE-D3": -0.18}], "agreement": {"margin": 0.05, "all methods": {"on_each_member's_sign": {"agree": 2, "disagree": 0}, "on_each_pair's_order": {"agree": 0, "disagree": 0, "too_close_to_tell": 1}}, "r²SCAN+rVV10 against RPA": {"on_each_member's_sign": {"agree": 2, "disagree": 0}, "on_each_pair's_order": {"agree": 0, "disagree": 0, "too_close_to_tell": 1}, "mean_difference": -0.06, "mean_absolute_difference_as_percent_of_the_mean_size": 63.2, "mean_absolute_difference_in_changes_between_members_as_percent_of_their_mean_size": null}, "rev-vdW-DF2 against RPA": {"on_each_member's_sign": {"agree": 2, "disagree": 0}, "on_each_pair's_order": {"agree": 0, "disagree": 0, "too_close_to_tell": 1}, "mean_difference": -0.045, "mean_absolute_difference_as_percent_of_the_mean_size": 47.4, "mean_absolute_difference_in_changes_between_members_as_percent_of_their_mean_size": null}, "RPBE-D3 against RPA": {"on_each_member's_sign": {"agree": 2, "disagree": 0}, "on_each_pair's_order": {"agree": 0, "disagree": 0, "too_close_to_tell": 1}, "mean_difference": -0.075, "mean_absolute_difference_as_percent_of_the_mean_size": 78.9, "mean_absolute_difference_in_changes_between_members_as_percent_of_their_mean_size": null}}}]}